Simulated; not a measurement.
{"property": "nucleation of a metal on a surface: a small cluster, flat against heaped", "metal": "Al", "atoms": 4, "substrate": "graphene", "series": ["Al clusters on graphene, by the number of atoms", "Clusters of 4 atoms on graphene, by the metal", "Clusters of 4 Al atoms, by the substrate"], "slab": "It's one free-standing layer. Its cell has 50 atoms.", "method": "Plane-wave PAW DFT, with a dipole correction, a 4×4 k-mesh and 0.05 eV of Gaussian smearing, from which the energies are extrapolated to none. r²SCAN+rVV10 (cutoff 450 eV) chose the structures. PBEsol (420 eV) and rev-vdW-DF2 (420 eV) relaxed those again wherever they give a value, with no wider search. Each of these has its own lattice constant. In the DFT code each final energy had a search for lower electronic states with collinear spins, which doesn't try every magnetic order. There is no spin–orbit, zero-point or thermal term, and no vibrations were calculated. The free atom is in each method's lowest state, which needn't be the real atom's.", "search": "The learned potentials PET-MAD-S v1.6.0 and PET-OMat-S v1.0.0 (with D3) and a third one relaxed 450 random, grown and altered starts, and any that split or came within 4.3 Å of its periodic image was dropped. r²SCAN+rVV10 at 450 eV on a 2×2 k-mesh shifted off Γ began to relax 18 of their low structures, and went on with 8, of which 4 had the full settings. A potential also chose some of the relaxations' steps, but every structure here ends on DFT's own forces (at most 0.06 eV/Å, or 0.08 in the other relaxed methods).", "definitions": "A cluster is heaped if an atom sits on top of others, or stands over 1.2 Å above one and clearly further from the slab, so an upright one counts. Any other is called flat, and can be tilted, puckered or even three-dimensional. Either may be a saddle. One under which a bond of the slab has parted counts apart, as reacted. Reactions, alloying and defects weren't searched for. But for their difference, the energies are of the lower of flat and heaped, and a positive binding is a gain.", "known_errors": "This method missed our own marks against measurements. In r²SCAN+rVV10, dimers' binding on metals had a median error of 47% (0.09 eV; always guessing the measured median gives 34%), too strong in 6 of 14, with the right sign in 10 of 11 changes over 0.1 eV. Lone atoms' binding, nearly all on metals, had a median error of 26% (0.53 eV; always guessing the measured median gives 15%), too strong in 21 of 26, with the right sign in 48 of 62 changes over 0.1 eV. Whether the flat cluster of six is the lower gave the observed wetting in 50 of 59 pairs, and wrongly said 'wets' in 9 and 'does not wet' in 0, while guessing that metals alone are wetted gets 50. No nitride, silica or passivated face was among these. A search of twice the effort from another seed, on 25 random pairs of this sort, ended over 0.1 eV lower for 8 of 129 structures and as much higher for 1 (by at most 1.2 eV, or 11% of that one's binding against free atoms). It found 6 forms that the first hadn't, and missed 3. With a denser mesh (and a metal one layer thicker) or a wider sheet, the binding per atom of 12 clusters of four against free atoms moved by at most 0.09 eV (2%). Heaped less flat moved by at most 0.11 eV (10% of its mean size), but for one case whose new search missed the lowest heap, by 2.0 eV.", "energies_eV": {"heaped less flat, for the whole cluster (positive if flat is lower)": {"r²SCAN+rVV10": 0.14, "PBEsol": -0.06, "rev-vdW-DF2": 0.12}, "binding per atom, against lone adatoms": {"r²SCAN+rVV10": 0.74, "PBEsol": 0.52, "rev-vdW-DF2": 0.51}, "binding of the last atom, against a lone adatom": {"r²SCAN+rVV10": 1.42, "PBEsol": 1.1, "rev-vdW-DF2": 1.13}, "energy per atom over the bulk metal": {"r²SCAN+rVV10": 1.99, "PBEsol": 2.02, "rev-vdW-DF2": 1.73}, "binding per atom, against free atoms": {"r²SCAN+rVV10": 1.75, "PBEsol": 1.79, "rev-vdW-DF2": 1.61}, "binding against two clusters, of 2 and 2 atoms": {"r²SCAN+rVV10": 2.48, "PBEsol": 1.96, "rev-vdW-DF2": 1.82}}, "agreement_on_the_sign": {"heaped less flat, for the whole cluster (positive if flat is lower)": "the methods disagree", "binding per atom, against lone adatoms": "all 3 methods agree"}, "structures_in_r²SCAN+rVV10": {"surface_cell_ang": [[12.27, 0.0], [6.14, 10.63]], "flat": {"shape": "planar", "raised_atoms": 0, "distances_between_neighbours_ang": [2.54, 2.54, 2.54, 2.54, 2.83], "each_atom's_nearest_in_the_slab_ang": ["C 3.88", "C 3.71", "C 3.79", "C 3.87"], "heights_over_the_clean_slab's_highest_atom_but_H_ang": [3.79, 3.63, 3.63, 3.76], "largest_move_of_a_slab_atom_but_H_ang": 0.06, "bader_charge_e": 0.08, "atoms'_Hirshfeld_moments_muB": [0.7, 0.3, 0.3, 0.7], "moment_of_the_cell_muB": 2.0, "work_function_eV": 4.42, "binding_within_the_cluster_lifted_off_and_frozen_eV": 6.52, "binding_of_that_frozen_cluster_to_the_slab_eV": 0.47, "distance_to_its_periodic_image_ang": 8.1, "atoms_from_its_middle_ang": ["Al -0.14 1.41 0.09", "Al -2.10 -0.21 -0.07", "Al 2.10 0.21 -0.07", "Al 0.14 -1.41 0.06"], "nearest_slab_atoms_ang": ["C -2.48 -0.74 -3.73", "C -1.25 -0.04 -3.75", "C 2.43 -0.74 -3.73", "C 1.21 -0.04 -3.75", "C -0.02 -2.16 -3.74", "C -0.02 2.09 -3.73", "C -0.02 -0.74 -3.76", "C 1.21 1.38 -3.74", "C 3.66 -0.04 -3.71", "C -3.70 -0.04 -3.71", "C -1.25 1.38 -3.74", "C 2.43 2.09 -3.71", "C 3.66 1.38 -3.70", "C -2.48 -2.16 -3.72", "C 1.21 -2.87 -3.72"]}, "heaped": {"shape": "planar", "raised_atoms": 3, "distances_between_neighbours_ang": [2.52, 2.58, 2.58, 2.63, 2.63], "each_atom's_nearest_in_the_slab_ang": ["C 3.77", "C 2.41, C 2.54", "C 3.76", "C 4.90"], "heights_over_the_clean_slab's_highest_atom_but_H_ang": [3.74, 2.41, 3.7, 4.93], "largest_move_of_a_slab_atom_but_H_ang": 0.06, "bader_charge_e": 0.4, "atoms'_Hirshfeld_moments_muB": [0.5, 0.3, 0.5, 0.2], "moment_of_the_cell_muB": 1.7, "work_function_eV": 4.18, "binding_within_the_cluster_lifted_off_and_frozen_eV": 6.33, "binding_of_that_frozen_cluster_to_the_slab_eV": 0.53, "distance_to_its_periodic_image_ang": 8.3, "atoms_from_its_middle_ang": ["Al 1.83 1.36 0.05", "Al 0.02 0.00 -1.29", "Al -1.85 -1.33 0.01", "Al 0.00 -0.03 1.24"], "nearest_slab_atoms_ang": ["C -0.44 0.24 -3.64", "C 0.80 -0.48 -3.66", "C -0.43 1.66 -3.68", "C -1.67 -0.48 -3.69", "C 2.03 0.24 -3.69", "C 0.80 -1.90 -3.69"]}}, "lone_adatom": {"binding_against_the_free_atom_eV": {"r²SCAN+rVV10": 1.01, "PBEsol": 1.26, "rev-vdW-DF2": 1.11}, "in_r²SCAN+rVV10": {"each_atom's_nearest_in_the_slab_ang": ["C 2.53, C 2.53, C 2.53, C 2.53, C 2.54, C 2.54"], "heights_over_the_clean_slab's_highest_atom_but_H_ang": [2.08], "largest_move_of_a_slab_atom_but_H_ang": 0.02, "bader_charge_e": 0.84, "atoms'_Hirshfeld_moments_muB": [0.0], "moment_of_the_cell_muB": 0.0, "work_function_eV": 3.13}}, "free_atom's_unpaired_electrons": {"r²SCAN+rVV10": 1.0, "PBEsol": 1.0, "rev-vdW-DF2": 1.0}, "bulk_metal_cohesive_energy_eV": {"r²SCAN+rVV10": 3.74, "PBEsol": 3.81, "rev-vdW-DF2": 3.35}, "clean_slab_in_r²SCAN+rVV10": {"work_function_eV": 4.27}, "other_runs": "Those of the lone adatom, the clean slab and the other references are in this pair's record of two atoms, and each smaller cluster's in its own.", "run_times": ["relaxations with a learned potential, and not DFT, 5 runs (54 atoms): 1 to 16 s each on one shared H100.", "search for a cluster's structures on the learned potential PET-MAD-S v1.6.0 (54 atoms): 285 s on 8 vCPUs (AMD EPYC).", "search for a cluster's structures on the learned potential PET-OMat-S v1.0.0 (54 atoms): 278 s on 8 vCPUs (AMD EPYC).", "r²SCAN+rVV10 points of a first look at a cluster, in the DFT code, 9 runs (54 atoms): 40 to 164 s each on 8 vCPUs (AMD EPYC, Intel Xeon).", "r²SCAN+rVV10 points of a first look at a cluster (first steps chosen on PET-MAD-S v1.6.0, corrected to them), in the DFT code, 4 runs (54 atoms): 49 to 167 s each on 8 vCPUs (AMD EPYC, Intel Xeon).", "r²SCAN+rVV10 points of a first look at a cluster (first steps chosen on PET-OMat-S v1.0.0, corrected to them), in the DFT code, 5 runs (54 atoms): 67 to 224 s each on 8 vCPUs (AMD EPYC, Intel Xeon).", "r²SCAN+rVV10 points that relax a cluster, in the DFT code, 6 runs (54 atoms): 25 to 507 s each on 8 vCPUs (AMD EPYC, Intel Xeon).", "r²SCAN+rVV10 points that relax a cluster (first steps chosen on PET-OMat-S v1.0.0, corrected to them), in the DFT code, 2 runs (54 atoms): 185 to 316 s each on 8 vCPUs (AMD EPYC, Intel Xeon).", "r²SCAN+rVV10 points that relax a cluster, with the search for lower states, in the DFT code, 3 runs (54 atoms): 176 to 699 s each on 16 vCPUs (AMD EPYC, Intel Xeon).", "r²SCAN+rVV10 points that relax a cluster, with the search for lower states (first steps chosen on PET-OMat-S v1.0.0, corrected to them), in the DFT code (54 atoms): 218 s on 16 vCPUs (AMD EPYC).", "PBEsol points that relax a cluster, with the search for lower states, in the DFT code (54 atoms): 72 s on 16 vCPUs (AMD EPYC).", "rev-vdW-DF2 points that relax a cluster, with the search for lower states, in the DFT code (54 atoms): 122 s on 16 vCPUs (AMD EPYC).", "r²SCAN+rVV10 single points of a cluster lifted off its slab, with the search for lower states, in the DFT code, 2 runs (4 atoms): 42 to 159 s each on 8 vCPUs (AMD EPYC).", "PBEsol points that relax a cluster, with the search for lower states (first steps chosen on PET-OMat-S v1.0.0, corrected to them), in the DFT code (54 atoms): 199 s on 16 vCPUs (AMD EPYC).", "rev-vdW-DF2 points that relax a cluster, with the search for lower states (first steps chosen on PET-OMat-S v1.0.0, corrected to them), in the DFT code (54 atoms): 220 s on 16 vCPUs (AMD EPYC)."]}